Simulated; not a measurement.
{"subject": "Diffusion of the O interstitial, at charge 0, along the (01-12) twin boundary of Al2O3 (corundum)", "series": ["Interstitials diffusing along the (01-12) twin boundary of Al2O3 (corundum), in which the moving element or its charge changes", "Diffusion of the O interstitial, at charge 0, along grain boundaries of Al2O3 (corundum), in which the boundary changes"], "method": "Plane-wave PAW r²SCAN, at a cutoff of 540 eV, with no spin–orbit coupling, zero-point energy, tunnelling or entropy. The periodic cell has 400 sites and one defect, 10.3 Å from its images. Its size is fixed, as are the atoms at its second boundary, 17.4 Å away. The perfect crystal's cell has 270 sites, and meshes that are about as dense. A learned potential proposed the defect's forms and the hops between them, some of several atoms at once, within about 4.5 Å of the boundary. An optimiser of ours then relaxed on r²SCAN's forces the forms that might be lowest, and the forms and saddles of the lowest routes, aiming at 0.03 eV/Å, on 2 k-points and with a Gaussian smearing of 0.01 eV. Those runs had no spin. Hops in which atoms pass from site to site in a ring round the cell were left out. Each relaxed hop was traced from end to end, in steps that move no atom by more than about 0.7 Å, so a short one may have no points but its ends and its top. No frequencies were calculated. Each energy is a single point on 2 k-points, with a search for lower electronic states, extrapolated from a smearing of 0.01 eV. In the hybrids that search is the program's lighter one. The other methods are such single points on r²SCAN's deciding structures, on 2 k-points, scaled to their own volume of Al2O3: HSE06 (510 eV, lengths × 0.9986), DD-PBE0 (510 eV, lengths × 0.9956) and PBEsol (510 eV, lengths × 1.0026). Lengths, charges and moments are r²SCAN's. DD-PBE0 is a dielectric-dependent hybrid, whose share of exact exchange, 0.322, is one over r²SCAN's electronic permittivity of the host. Levels are means over the k-points, counted from the perfect crystal's valence edge. One with little share near the defect is the host's. A route is a chain of hops that carries the defect on without end, at least partly along the named direction, and its migration barrier is its highest point over that defect's lowest form. Of the host's atoms only O was sent from site to site, so forms and routes with antisites weren't sought, though any that turned up count. They could raise or lower the barrier. The clean boundary has the crystal's composition, and a strongly bound defect may mean that a real one doesn't. Each migration barrier counts from the lowest state in its own cell, so where the boundary binds the mover it can have a higher one than the crystal and still carry more.", "known_errors": "In random cases with a gap, a second search, twice as hard and on another potential, changed the easiest direction's value by 0.14 eV on average (10% of the mean value), and by over 0.1 eV in 2 of 12, and the other direction's by 0.05 eV on average (3% of the mean value), and by over 0.1 eV in 1 of 10. In tests, mostly of metals' grain boundaries, a new search in a cell of about twice the area changed the easiest direction's value by 0.15 eV on average (8% of the mean value), and by over 0.1 eV in 7 of 12, and the other direction's by 0.13 eV on average (6% of the mean value), and by over 0.1 eV in 3 of 11. One ordered boundary or interface at 0 K isn't a real one, which is more disordered and has many routes.", "lab_check": "This sort missed its lab check, of migration barriers in oxides. The mean error of r²SCAN was 2.69 eV for 6 measured activation energies, none in HfO₂ (75% of their size, with all of ours too low). Differences between movers in one oxide were off by 2.33 eV, or 166% of their measured size. A measured one can include the cost of forming the defect, which a migration barrier doesn't.", "clean_boundary": {"method": "r²SCAN", "crystal": "corundum", "disorientation_deg": 86.01, "energy_J_m2": 0.719, "excess_volume_A": -0.01, "work_of_separation_J_m2": 3.14, "roomiest_hole_radius_A": 1.93, "roomiest_hole_radius_in_the_bulk_A": 1.93, "repeat_in_coincidence_cells": 1, "found_by": "A search of 1,008 trials on interatomic potentials, ranked by the learned PET-MAD, varied the grains' slide, the boundary's number of atoms and its repeat, at the crystal's composition. r²SCAN relaxed the lowest candidates, and this is the lowest of those that ended soundly, or the simplest that ties with it."}, "gap_of_the_perfect_crystal_eV": {"r²SCAN": 7.15, "HSE06": 8.17, "DD-PBE0": 9.82, "PBEsol": 6.04}, "in_the_perfect_crystal": [{"defect": "the O interstitial", "searched": {"PET-MAD": {"starts": 76, "forms": 6, "paths": 106}, "r²SCAN": {"forms": 3, "paths": 4, "further_tops_looked_at": 6}}, "forms": [{"form": "A", "O_atom_farthest_off_a_site": {"neighbours_A": {"O": [1.46]}, "next_atom_beyond_those_A": 1.85, "Voronoi_volume_A3": 8.0, "from_the_nearest_O_site_A": 0.74, "Bader_charge_e": -0.92}, "levels": {"r²SCAN": {"highest_filled": {"eV": 0.52, "share_near_the_defect": 0.9}, "lowest_empty": {"eV": 6.39, "share_near_the_defect": 0.93}}, "HSE06": {"highest_filled": {"eV": 0.39, "share_near_the_defect": 0.88}, "lowest_empty": {"eV": 8.05, "share_near_the_defect": 0.91}}}, "over_the_lowest_form_eV": {"r²SCAN": 0.0}}, {"form": "B", "O_atom_farthest_off_a_site": {"neighbours_A": {"O": [1.42]}, "next_atom_beyond_those_A": 1.73, "Voronoi_volume_A3": 8.3, "from_the_nearest_O_site_A": 0.88, "Bader_charge_e": -0.86}, "host_atoms_well_off_their_sites": 1, "levels": {"r²SCAN": {"highest_filled": {"eV": 0.66, "share_near_the_defect": 0.87}, "lowest_empty": {"eV": 6.98, "share_near_the_defect": 0.91}}}, "over_the_lowest_form_eV": {"r²SCAN": 0.2}}, {"form": "C", "O_atom_farthest_off_a_site": {"neighbours_A": {"O": [1.39]}, "next_atom_beyond_those_A": 1.79, "Voronoi_volume_A3": 7.9, "from_the_nearest_O_site_A": 0.71, "Bader_charge_e": -0.91}, "levels": {"r²SCAN": {"highest_filled": {"eV": 0.63, "share_near_the_defect": 0.77}, "lowest_empty": {"eV": 7.29, "share_near_the_defect": 0.85}}}, "over_the_lowest_form_eV": {"r²SCAN": 0.23}}], "main_hops": [{"hop": 1, "between_forms": ["A", "B"], "atoms_that_move_A": [["O", 0.73]], "O_at_the_top": {"neighbours_A": {"O": [1.42]}, "next_atom_beyond_those_A": 1.85, "Voronoi_volume_A3": 7.6, "Bader_charge_e": -0.99}, "levels": {"r²SCAN": {"highest_filled": {"eV": 1.07, "share_near_the_defect": 0.94}, "lowest_empty": {"eV": 6.92, "share_near_the_defect": 0.97}}}, "top_over_its_two_ends_eV": {"r²SCAN": [0.37, 0.17]}, "top_over_the_lowest_form_eV": {"r²SCAN": 0.37}}, {"hop": 2, "between_forms": ["B", "B"], "atoms_that_move_A": [["O", 0.97]], "O_at_the_top": {"neighbours_A": {"O": [1.37], "Al": [1.78, 1.78]}, "next_atom_beyond_those_A": 2.32, "Voronoi_volume_A3": 8.2, "Bader_charge_e": -0.87}, "levels": {"r²SCAN": {"highest_filled": {"eV": 1.13, "share_near_the_defect": 0.81}, "lowest_empty": {"eV": 7.6, "share_near_the_defect": 0.45}}}, "top_over_its_two_ends_eV": {"r²SCAN": [0.41, 0.41]}, "top_over_the_lowest_form_eV": {"r²SCAN": 0.61}}, {"hop": 3, "between_forms": ["B", "B"], "atoms_that_move_A": [["O", 1.42]], "O_at_the_top": {"neighbours_A": {"O": [1.74, 1.74], "Al": [1.77, 1.77]}, "next_atom_beyond_those_A": 2.29, "Voronoi_volume_A3": 7.0, "Bader_charge_e": -0.94}, "levels": {"r²SCAN": {"highest_filled": {"eV": 0.63, "share_near_the_defect": 0.82}, "lowest_empty": {"eV": 4.59, "share_near_the_defect": 0.96}}, "HSE06": {"highest_filled": {"eV": 0.84, "share_near_the_defect": 0.83}, "lowest_empty": {"eV": 5.92, "share_near_the_defect": 0.96}}}, "top_over_its_two_ends_eV": {"r²SCAN": [0.97, 0.97]}, "top_over_the_lowest_form_eV": {"r²SCAN": 1.17}}, {"hop": 4, "between_forms": ["B", "A"], "atoms_that_move_A": [["O", 1.49]], "O_at_the_top": {"neighbours_A": {"Al": [1.69], "O": [1.73, 1.78]}, "next_atom_beyond_those_A": 2.16, "Voronoi_volume_A3": 8.0, "Bader_charge_e": -0.79}, "levels": {"r²SCAN": {"highest_filled": {"eV": 0.7, "share_near_the_defect": 0.86}, "lowest_empty": {"eV": 4.62, "share_near_the_defect": 0.95}}, "HSE06": {"highest_filled": {"eV": 0.68, "share_near_the_defect": 0.8}, "lowest_empty": {"eV": 5.99, "share_near_the_defect": 0.95}}}, "top_over_its_two_ends_eV": {"r²SCAN": [1.01, 1.21]}, "top_over_the_lowest_form_eV": {"r²SCAN": 1.21}}], "lowest_route_in_any_direction": {"hops_in_a_repeat": 4, "repeat_A": 4.76, "highest_hop": 4, "migration_barrier_eV": {"r²SCAN": 1.21, "HSE06": 1.49, "DD-PBE0": 1.66, "PBEsol": 1.11}}}], "at_the_boundary": [{"defect": "the O interstitial", "searched": {"PET-MAD": {"starts": 128, "forms": 18, "paths": 463}, "r²SCAN": {"forms": 8, "paths": 10, "further_tops_looked_at": 35}}, "forms": [{"form": "A", "O_atom_farthest_off_a_site": {"height_A": 0.47, "neighbours_A": {"O": [1.45]}, "next_atom_beyond_those_A": 1.79, "Voronoi_volume_A3": 7.6, "from_the_nearest_O_site_A": 1.03, "Bader_charge_e": -0.89}, "host_atoms_well_off_their_sites": 1, "levels": {"r²SCAN": {"highest_filled": {"eV": 0.25, "share_near_the_defect": 0.79}, "lowest_empty": {"eV": 6.03, "share_near_the_defect": 0.92}}, "HSE06": {"highest_filled": {"eV": 0.15, "share_near_the_defect": 0.75}, "lowest_empty": {"eV": 7.66, "share_near_the_defect": 0.9}}}, "over_the_lowest_form_eV": {"r²SCAN": 0.0}}, {"form": "B", "O_atom_farthest_off_a_site": {"height_A": 0.25, "neighbours_A": {"O": [1.43], "Al": [1.76, 1.84]}, "next_atom_beyond_those_A": 2.26, "Voronoi_volume_A3": 7.7, "from_the_nearest_O_site_A": 0.93, "Bader_charge_e": -0.87}, "host_atoms_well_off_their_sites": 1, "levels": {"r²SCAN": {"highest_filled": {"eV": 0.64, "share_near_the_defect": 0.78}, "lowest_empty": {"eV": 6.1, "share_near_the_defect": 0.93}}}, "over_the_lowest_form_eV": {"r²SCAN": 0.2}}, {"form": "C", "O_atom_farthest_off_a_site": {"height_A": 2.84, "neighbours_A": {"O": [1.46]}, "next_atom_beyond_those_A": 1.85, "Voronoi_volume_A3": 8.0, "from_the_nearest_O_site_A": 0.74, "Bader_charge_e": -0.92}, "levels": {"r²SCAN": {"highest_filled": {"eV": 0.49, "share_near_the_defect": 0.86}, "lowest_empty": {"eV": 6.34, "share_near_the_defect": 0.92}}}, "over_the_lowest_form_eV": {"r²SCAN": 0.69}}, {"form": "D", "O_atom_farthest_off_a_site": {"height_A": 4.46, "neighbours_A": {"O": [1.46]}, "next_atom_beyond_those_A": 1.85, "Voronoi_volume_A3": 8.0, "from_the_nearest_O_site_A": 0.76, "Bader_charge_e": -0.92}, "levels": {"r²SCAN": {"highest_filled": {"eV": 0.51, "share_near_the_defect": 0.89}, "lowest_empty": {"eV": 6.35, "share_near_the_defect": 0.93}}}, "over_the_lowest_form_eV": {"r²SCAN": 0.76}}, {"form": "E", "O_atom_farthest_off_a_site": {"height_A": 1.34, "neighbours_A": {"O": [1.38]}, "next_atom_beyond_those_A": 1.77, "Voronoi_volume_A3": 7.4, "from_the_nearest_O_site_A": 0.73, "Bader_charge_e": -0.93}, "levels": {"r²SCAN": {"highest_filled": {"eV": 0.61, "share_near_the_defect": 0.62}, "lowest_empty": {"eV": 7.3, "share_near_the_defect": 0.44}}}, "over_the_lowest_form_eV": {"r²SCAN": 0.78}}, {"form": "F", "O_atom_farthest_off_a_site": {"height_A": 3.31, "neighbours_A": {"O": [1.42]}, "next_atom_beyond_those_A": 1.74, "Voronoi_volume_A3": 8.4, "from_the_nearest_O_site_A": 0.83, "Bader_charge_e": -0.87}, "host_atoms_well_off_their_sites": 1, "levels": {"r²SCAN": {"highest_filled": {"eV": 0.6, "share_near_the_defect": 0.87}, "lowest_empty": {"eV": 6.82, "share_near_the_defect": 0.9}}}, "over_the_lowest_form_eV": {"r²SCAN": 0.81}}, {"form": "G", "O_atom_farthest_off_a_site": {"height_A": 4.1, "neighbours_A": {"O": [1.46]}, "next_atom_beyond_those_A": 1.85, "Voronoi_volume_A3": 8.0, "from_the_nearest_O_site_A": 0.75, "Bader_charge_e": -0.92}, "levels": {"r²SCAN": {"highest_filled": {"eV": 0.53, "share_near_the_defect": 0.88}, "lowest_empty": {"eV": 6.38, "share_near_the_defect": 0.93}}}, "over_the_lowest_form_eV": {"r²SCAN": 0.84}}, {"form": "H", "O_atom_farthest_off_a_site": {"height_A": 2.06, "neighbours_A": {"O": [1.42]}, "next_atom_beyond_those_A": 1.76, "Voronoi_volume_A3": 8.2, "from_the_nearest_O_site_A": 0.77, "Bader_charge_e": -0.88}, "host_atoms_well_off_their_sites": 1, "levels": {"r²SCAN": {"highest_filled": {"eV": 0.76, "share_near_the_defect": 0.9}, "lowest_empty": {"eV": 6.78, "share_near_the_defect": 0.87}}}, "over_the_lowest_form_eV": {"r²SCAN": 0.92}}], "main_hops": [{"hop": 1, "between_forms": ["B", "A"], "atoms_that_move_A": [["O", 0.77]], "O_at_the_top": {"height_A": 0.79, "neighbours_A": {"O": [1.44]}, "next_atom_beyond_those_A": 1.84, "Voronoi_volume_A3": 7.8, "Bader_charge_e": -0.96}, "levels": {"r²SCAN": {"highest_filled": {"eV": 0.51, "share_near_the_defect": 0.89}, "lowest_empty": {"eV": 6.1, "share_near_the_defect": 0.97}}}, "top_over_its_two_ends_eV": {"r²SCAN": [0.09, 0.29]}, "top_over_the_lowest_form_eV": {"r²SCAN": 0.29}}, {"hop": 2, "between_forms": ["B", "A"], "atoms_that_move_A": [["O", 0.94]], "O_at_the_top": {"height_A": 0.38, "neighbours_A": {"O": [1.71, 1.86], "Al": [1.79, 1.86]}, "next_atom_beyond_those_A": 2.36, "Voronoi_volume_A3": 7.7, "Bader_charge_e": -0.88}, "levels": {"r²SCAN": {"highest_filled": {"eV": 0.42, "share_near_the_defect": 0.71}, "lowest_empty": {"eV": 3.68, "share_near_the_defect": 0.94}}, "HSE06": {"highest_filled": {"eV": 0.53, "share_near_the_defect": 0.68}, "lowest_empty": {"eV": 4.98, "share_near_the_defect": 0.94}}}, "top_over_its_two_ends_eV": {"r²SCAN": [0.4, 0.59]}, "top_over_the_lowest_form_eV": {"r²SCAN": 0.59}}, {"hop": 3, "between_forms": ["E", "H"], "atoms_that_move_A": [["O", 0.95]], "O_at_the_top": {"height_A": 1.28, "neighbours_A": {"O": [1.42]}, "next_atom_beyond_those_A": 1.86, "Voronoi_volume_A3": 7.3, "Bader_charge_e": -0.99}, "levels": {"r²SCAN": {"highest_filled": {"eV": 1.12, "share_near_the_defect": 0.93}, "lowest_empty": {"eV": 6.8, "share_near_the_defect": 0.94}}}, "top_over_its_two_ends_eV": {"r²SCAN": [0.5, 0.36]}, "top_over_the_lowest_form_eV": {"r²SCAN": 1.28}}, {"hop": 4, "between_forms": ["A", "E"], "atoms_that_move_A": [["O", 1.89]], "O_at_the_top": {"height_A": 0.33, "neighbours_A": {"Al": [1.7, 1.91], "O": [1.77, 1.83]}, "next_atom_beyond_those_A": 2.25, "Voronoi_volume_A3": 7.6, "Bader_charge_e": -0.86}, "levels": {"r²SCAN": {"highest_filled": {"eV": 1.01, "share_near_the_defect": 0.81}, "lowest_empty": {"eV": 3.64, "share_near_the_defect": 0.94}}, "HSE06": {"highest_filled": {"eV": 0.87, "share_near_the_defect": 0.78}, "lowest_empty": {"eV": 4.97, "share_near_the_defect": 0.94}}}, "top_over_its_two_ends_eV": {"r²SCAN": [1.63, 0.85]}, "top_over_the_lowest_form_eV": {"r²SCAN": 1.63}}, {"hop": 5, "between_forms": ["B", "H"], "atoms_that_move_A": [["O", 1.79]], "O_at_the_top": {"height_A": 1.08, "neighbours_A": {"O": [1.72, 1.77], "Al": [1.77, 1.79]}, "next_atom_beyond_those_A": 2.3, "Voronoi_volume_A3": 7.2, "Bader_charge_e": -0.92}, "levels": {"r²SCAN": {"highest_filled": {"eV": 0.61, "share_near_the_defect": 0.84}, "lowest_empty": {"eV": 4.33, "share_near_the_defect": 0.95}}, "HSE06": {"highest_filled": {"eV": 0.75, "share_near_the_defect": 0.8}, "lowest_empty": {"eV": 5.65, "share_near_the_defect": 0.95}}}, "top_over_its_two_ends_eV": {"r²SCAN": [1.49, 0.76]}, "top_over_the_lowest_form_eV": {"r²SCAN": 1.68}}], "lowest_route_along_[2-1-10]": {"hops_in_a_repeat": 8, "repeat_A": {"[2-1-10]": 4.76, "[01-1-1]": 0.0}, "highest_hop": 5, "migration_barrier_eV": {"r²SCAN": 1.68, "HSE06": 2.0, "DD-PBE0": 2.18, "PBEsol": 1.59}}, "lowest_route_along_[01-1-1]": {"hops_in_a_repeat": 4, "repeat_A": {"[2-1-10]": 0.0, "[01-1-1]": 5.13}, "highest_hop": 2, "migration_barrier_eV": {"r²SCAN": 0.59, "HSE06": 0.92, "DD-PBE0": 1.06, "PBEsol": 0.54}}}], "result": {"in the perfect crystal": {"migration_barrier_eV": {"r²SCAN": 1.21, "HSE06": 1.49, "DD-PBE0": 1.66, "PBEsol": 1.11}}, "along [2-1-10]": {"migration_barrier_eV": {"r²SCAN": 1.68, "HSE06": 2.0, "DD-PBE0": 2.18, "PBEsol": 1.59}}, "along [01-1-1]": {"migration_barrier_eV": {"r²SCAN": 0.59, "HSE06": 0.92, "DD-PBE0": 1.06, "PBEsol": 0.54}}, "segregation_energy_eV_negative_if_bound": {"r²SCAN": -0.82, "HSE06": -0.81, "DD-PBE0": -0.82, "PBEsol": -0.76}, "easiest_top_over_the_lowest_state_in_the_perfect_crystal_eV": {"r²SCAN": -0.23, "HSE06": 0.11, "DD-PBE0": 0.24, "PBEsol": -0.22}, "easiest_direction_less_the_perfect_crystal_eV": {"r²SCAN": -0.62, "HSE06": -0.57, "DD-PBE0": -0.6, "PBEsol": -0.56}, "agreement": "The methods agree on the sign. In r²SCAN, HSE06, DD-PBE0 and PBEsol the migration barrier is lower along the boundary. They span 0.06 eV, or 10% of the largest.", "with_the_segregation_energy_counted": {"about": "That difference plus the segregation energy is the change in the activation energy of the flux that this defect carries, while it's dilute and in equilibrium with the perfect crystal. A strongly bound one soon fills its sites, and then gains less. Another defect may carry more.", "easiest_direction_less_the_perfect_crystal_eV": {"r²SCAN": -1.44, "HSE06": -1.38, "DD-PBE0": -1.42, "PBEsol": -1.32}, "agreement": "The methods agree on the sign. In r²SCAN, HSE06, DD-PBE0 and PBEsol that flux has a lower activation energy along the boundary. They span 0.12 eV, or 8% of the largest."}, "log10_rates": {"about": "The common logarithm of (kT/h) exp(−E/kT), per second, with that migration barrier as E. The prefactor is assumed, and entropies and correlation are left out, so it may be off by a few powers of ten. It's for a defect that is already there.", "at_400_C": {"easiest direction": {"r²SCAN": 8.7, "HSE06": 6.3, "DD-PBE0": 5.2, "PBEsol": 9.1, "spread": 3.9}, "perfect crystal": {"r²SCAN": 4.1, "HSE06": 2.0, "DD-PBE0": 0.7, "PBEsol": 4.8, "spread": 4.1}}, "at_1000_C": {"easiest direction": {"r²SCAN": 11.1, "HSE06": 9.8, "DD-PBE0": 9.2, "PBEsol": 11.3, "spread": 2.1}, "perfect crystal": {"r²SCAN": 8.6, "HSE06": 7.5, "DD-PBE0": 6.9, "PBEsol": 9.0, "spread": 2.1}}}}, "structures": {"of": "the O interstitial, at the boundary, relaxed in r²SCAN", "cell_A": [[9.519, 5.1299, 0.0], [0.0, 10.2597, 0.0], [0.0, 0.0, 34.7817]], "boundary_at_z_A": 17.39, "symbols": "Al Al Al Al Al Al Al Al Al Al Al Al Al Al Al Al O O O O O O O O O O O O O O O O O O O O O O O O O O O O O O O O Al Al Al Al Al Al Al Al Al Al Al Al Al Al Al Al Al Al Al Al Al Al Al Al Al Al Al Al Al Al Al Al Al Al Al Al Al Al Al Al Al Al Al Al Al Al Al Al Al Al Al Al Al Al Al Al Al Al Al Al Al Al Al Al Al Al Al Al Al Al Al Al Al Al Al Al Al Al Al Al Al Al Al Al Al Al Al Al Al Al Al Al Al Al Al Al Al Al Al Al Al Al Al Al Al Al Al Al Al Al Al Al Al Al Al Al Al Al Al Al Al Al Al Al Al Al Al Al Al Al Al Al Al Al Al Al Al Al Al Al Al Al Al Al O O O O O O O O O O O O O O O O O O O O O O O O O O O O O O O O O O O O O O O O O O O O O O O O O O O O O O O O O O O O O O O O O O O O O O O O O O O O O O O O O O O O O O O O O O O O O O O O O O O O O O O O O O O O O O O O O O O O O O O O O O O O O O O O O O O O O O O O O O O O O O O O O O O O O O O O O O O O O O O O O O O O O O O O O O O O O O O O O O O O O O O O O O O O O O O O O O O O O O O O O O O O O O O O O", "lowest_form_A": [[3.55, 3.13, 1.0], [1.21, 0.56, 1.0], [3.59, 0.56, 33.78], [1.17, 3.13, 33.78], [3.55, 8.26, 1.0], [1.21, 5.69, 1.0], [3.59, 5.69, 33.78], [1.17, 8.26, 33.78], [8.31, 8.26, 1.0], [5.97, 5.69, 1.0], [8.35, 5.69, 33.78], [5.93, 8.26, 33.78], [8.31, 13.39, 1.0], [5.97, 10.82, 1.0], [8.35, 10.82, 33.78], [5.93, 13.39, 33.78], [0.5, 3.77, 0.65], [4.26, 1.21, 0.65], [2.63, 4.59, 1.75], [2.13, 2.02, 1.75], [4.51, 2.02, 33.03], [0.25, 4.59, 33.03], [2.88, 3.77, 34.13], [1.88, 1.21, 34.13], [0.5, 8.9, 0.65], [4.26, 6.34, 0.65], [2.63, 9.72, 1.75], [2.13, 7.15, 1.75], [4.51, 7.15, 33.03], [0.25, 9.72, 33.03], [2.88, 8.9, 34.13], [1.88, 6.34, 34.13], [5.26, 8.9, 0.65], [9.02, 6.34, 0.65], [7.39, 9.72, 1.75], [6.89, 7.15, 1.75], [9.27, 7.15, 33.03], [5.01, 9.72, 33.03], [7.64, 8.9, 34.13], [6.64, 6.34, 34.13], [5.26, 14.03, 0.65], [9.02, 11.47, 0.65], [7.39, 14.85, 1.75], [6.89, 12.28, 1.75], [9.27, 12.28, 33.03], [5.01, 14.85, 33.03], [7.64, 14.03, 34.13], [6.64, 11.47, 34.13], [1.18, 3.44, 2.45], [3.58, 0.88, 2.45], [1.19, 0.18, 4.5], [3.57, 2.75, 4.5], [1.19, 3.08, 5.92], [3.57, 0.51, 5.92], [1.19, 4.95, 7.98], [3.57, 2.38, 7.98], [3.58, 0.14, 9.39], [1.19, 2.71, 9.39], [3.57, 2.02, 11.45], [1.19, 4.59, 11.45], [3.57, 4.9, 12.86], [1.19, 2.35, 12.87], [3.55, 1.67, 14.89], [1.2, 4.22, 14.93], [1.23, 1.99, 16.42], [3.56, 4.57, 16.42], [1.16, 4.58, 18.4], [3.53, 2.1, 18.58], [1.15, 1.7, 19.87], [3.57, 4.33, 19.89], [1.17, 4.96, 21.92], [3.56, 2.41, 21.94], [1.18, 2.07, 23.33], [3.56, 4.64, 23.34], [3.56, 2.75, 25.4], [1.18, 0.18, 25.39], [1.18, 2.42, 26.81], [3.56, 4.99, 26.81], [3.57, 3.1, 28.87], [1.19, 0.53, 28.87], [3.57, 0.2, 30.28], [1.19, 2.77, 30.28], [3.56, 3.45, 32.33], [1.19, 0.88, 32.33], [1.18, 8.57, 2.45], [3.58, 6.01, 2.45], [1.19, 5.31, 4.5], [3.57, 7.88, 4.5], [1.19, 8.2, 5.92], [3.57, 5.64, 5.92], [1.19, 10.08, 7.98], [3.57, 7.51, 7.98], [3.57, 5.27, 9.39], [1.19, 7.84, 9.39], [3.57, 7.15, 11.45], [1.2, 9.72, 11.45], [3.58, 10.03, 12.86], [1.19, 7.48, 12.88], [3.58, 6.74, 14.9], [1.18, 9.37, 14.93], [1.2, 7.09, 16.38], [3.54, 9.47, 16.33], [1.18, 9.7, 18.4], [3.58, 7.15, 18.39], [1.19, 6.83, 19.86], [3.57, 9.41, 19.87], [1.19, 10.09, 21.91], [3.56, 7.53, 21.91], [1.18, 7.2, 23.33], [3.57, 9.76, 23.33], [3.56, 7.88, 25.39], [1.18, 5.31, 25.39], [1.18, 7.55, 26.81], [3.57, 10.11, 26.81], [3.57, 8.23, 28.87], [1.19, 5.66, 28.87], [3.57, 5.33, 30.28], [1.19, 7.9, 30.28], [3.56, 8.58, 32.33], [1.19, 6.01, 32.33], [5.94, 8.57, 2.45], [8.34, 6.01, 2.45], [5.95, 5.31, 4.5], [8.33, 7.88, 4.5], [5.95, 8.2, 5.92], [8.33, 5.64, 5.92], [5.95, 10.08, 7.98], [8.33, 7.52, 7.98], [8.33, 5.27, 9.39], [5.95, 7.84, 9.39], [8.34, 7.15, 11.45], [5.96, 9.71, 11.45], [8.33, 10.04, 12.88], [5.96, 7.46, 12.86], [8.36, 6.8, 14.92], [5.96, 9.31, 14.92], [5.97, 7.06, 16.37], [8.31, 9.67, 16.38], [5.86, 9.77, 18.31], [8.34, 7.14, 18.39], [5.94, 6.86, 19.85], [8.28, 9.41, 19.84], [5.94, 10.1, 21.91], [8.32, 7.54, 21.9], [5.94, 7.2, 23.33], [8.32, 9.76, 23.33], [8.32, 7.88, 25.39], [5.95, 5.31, 25.39], [5.94, 7.55, 26.81], [8.32, 10.11, 26.81], [8.33, 8.23, 28.87], [5.95, 5.66, 28.87], [8.33, 5.33, 30.28], [5.95, 7.9, 30.28], [8.32, 8.58, 32.33], [5.95, 6.01, 32.33], [5.94, 13.7, 2.45], [8.34, 11.14, 2.45], [5.95, 10.44, 4.5], [8.33, 13.01, 4.5], [5.95, 13.33, 5.92], [8.33, 10.77, 5.92], [5.95, 15.21, 7.98], [8.33, 12.64, 7.98], [8.33, 10.4, 9.39], [5.95, 12.97, 9.39], [8.33, 12.28, 11.46], [5.96, 14.84, 11.45], [8.33, 15.18, 12.88], [5.96, 12.6, 12.89], [8.35, 11.91, 14.93], [5.95, 14.51, 14.94], [6.07, 12.29, 16.4], [8.33, 14.83, 16.4], [5.94, 14.86, 18.41], [8.36, 12.28, 18.41], [5.95, 11.98, 19.88], [8.32, 14.53, 19.86], [5.95, 15.23, 21.91], [8.33, 12.66, 21.91], [5.94, 12.33, 23.34], [8.32, 14.9, 23.33], [8.32, 13.01, 25.39], [5.94, 10.44, 25.39], [5.94, 12.68, 26.81], [8.32, 15.24, 26.81], [8.33, 13.36, 28.87], [5.95, 10.79, 28.87], [8.33, 10.46, 30.28], [5.95, 13.03, 30.28], [8.32, 13.71, 32.33], [5.95, 11.14, 32.33], [0.46, 0.1, 2.79], [4.3, 2.66, 2.79], [2.84, 0.96, 4.15], [1.92, 3.52, 4.15], [0.27, 1.63, 5.2], [4.49, 4.19, 5.2], [1.92, 4.87, 6.28], [2.84, 2.31, 6.28], [4.3, 0.59, 7.62], [0.46, 3.16, 7.62], [2.12, 1.26, 8.68], [2.65, 3.83, 8.68], [0.46, 4.5, 9.75], [4.3, 1.94, 9.75], [2.85, 0.22, 11.1], [1.92, 2.79, 11.09], [4.5, 3.45, 12.18], [0.28, 0.9, 12.16], [1.92, 4.14, 13.22], [2.84, 1.57, 13.22], [4.3, 4.99, 14.57], [0.49, 2.44, 14.59], [2.21, 0.52, 15.67], [2.63, 3.1, 15.63], [0.5, 3.91, 16.74], [1.89, 1.37, 18.08], [2.87, 3.95, 18.08], [0.23, 3.13, 19.15], [4.46, 0.64, 19.27], [2.79, 2.53, 20.24], [1.91, 5.07, 20.2], [0.44, 1.62, 21.56], [4.29, 4.21, 21.58], [2.64, 0.95, 22.62], [2.1, 3.52, 22.63], [4.29, 2.84, 23.7], [0.46, 0.27, 23.69], [1.91, 1.98, 25.04], [2.84, 4.55, 25.04], [4.49, 1.3, 26.1], [0.26, 3.87, 26.1], [2.84, 3.19, 27.16], [1.92, 0.62, 27.16], [0.46, 2.33, 28.51], [4.29, 4.89, 28.51], [2.11, 4.21, 29.58], [2.65, 1.65, 29.58], [4.3, 3.54, 30.63], [0.46, 0.97, 30.63], [1.92, 2.67, 32.0], [2.84, 0.1, 32.0], [0.46, 5.22, 2.79], [4.3, 7.79, 2.79], [2.84, 6.09, 4.15], [1.92, 8.65, 4.15], [0.27, 6.76, 5.2], [4.49, 9.32, 5.2], [1.92, 10.0, 6.28], [2.84, 7.44, 6.28], [4.3, 5.72, 7.62], [0.46, 8.28, 7.62], [2.11, 6.39, 8.68], [2.65, 8.96, 8.68], [0.46, 9.64, 9.75], [4.3, 7.07, 9.75], [2.84, 5.35, 11.09], [1.92, 7.92, 11.1], [4.5, 8.59, 12.15], [0.27, 6.03, 12.17], [1.92, 9.27, 13.23], [2.84, 6.7, 13.21], [4.3, 10.11, 14.57], [0.46, 7.58, 14.59], [2.12, 5.64, 15.62], [2.6, 8.15, 15.59], [4.23, 6.42, 16.72], [0.52, 9.05, 16.73], [1.87, 6.48, 18.05], [2.87, 9.0, 18.04], [0.25, 8.26, 19.15], [4.51, 5.73, 19.16], [2.84, 7.62, 20.2], [1.91, 10.18, 20.19], [0.45, 6.76, 21.56], [4.29, 9.32, 21.57], [2.64, 6.08, 22.62], [2.1, 8.64, 22.62], [4.29, 7.96, 23.69], [0.45, 5.4, 23.69], [1.91, 7.11, 25.04], [2.84, 9.67, 25.04], [4.49, 6.43, 26.1], [0.26, 8.99, 26.1], [2.84, 8.32, 27.16], [1.91, 5.75, 27.17], [0.46, 7.46, 28.51], [4.29, 10.02, 28.51], [2.11, 9.34, 29.58], [2.65, 6.78, 29.58], [4.3, 8.67, 30.63], [0.46, 6.1, 30.63], [1.92, 7.8, 32.0], [2.84, 5.23, 32.0], [5.22, 5.22, 2.79], [9.06, 7.79, 2.79], [7.6, 6.09, 4.15], [6.68, 8.65, 4.15], [5.03, 6.76, 5.2], [9.25, 9.32, 5.2], [6.68, 10.0, 6.28], [7.6, 7.44, 6.28], [9.06, 5.72, 7.62], [5.22, 8.28, 7.62], [6.87, 6.39, 8.68], [7.41, 8.96, 8.68], [5.23, 9.63, 9.75], [9.06, 7.07, 9.75], [7.61, 5.35, 11.1], [6.68, 7.92, 11.09], [9.26, 8.6, 12.17], [5.03, 6.02, 12.15], [6.69, 9.26, 13.22], [7.62, 6.7, 13.22], [9.08, 10.14, 14.58], [5.23, 7.52, 14.54], [6.92, 5.66, 15.62], [7.43, 8.21, 15.6], [9.04, 6.47, 16.74], [5.28, 8.75, 16.66], [6.64, 6.49, 18.05], [7.6, 9.1, 18.03], [5.0, 8.3, 19.14], [9.26, 5.69, 19.16], [7.59, 7.63, 20.18], [6.66, 10.21, 20.19], [5.22, 6.76, 21.56], [9.04, 9.32, 21.55], [7.4, 6.08, 22.62], [6.86, 8.65, 22.62], [9.05, 7.97, 23.69], [5.22, 5.41, 23.69], [6.68, 7.11, 25.04], [7.59, 9.67, 25.03], [9.25, 6.43, 26.1], [5.02, 9.0, 26.1], [7.6, 8.32, 27.16], [6.68, 5.75, 27.16], [5.22, 7.46, 28.51], [9.05, 10.02, 28.51], [6.87, 9.34, 29.58], [7.41, 6.78, 29.58], [9.06, 8.67, 30.63], [5.22, 6.1, 30.63], [6.68, 7.8, 32.0], [7.6, 5.23, 32.0], [5.22, 10.36, 2.79], [9.06, 12.92, 2.79], [7.6, 11.22, 4.15], [6.68, 13.78, 4.15], [5.03, 11.89, 5.2], [9.25, 14.45, 5.2], [6.68, 15.13, 6.28], [7.6, 12.56, 6.28], [9.06, 10.85, 7.62], [5.22, 13.41, 7.62], [6.88, 11.52, 8.69], [7.41, 14.09, 8.68], [5.22, 14.76, 9.75], [9.06, 12.2, 9.75], [7.61, 10.49, 11.1], [6.68, 13.05, 11.1], [9.25, 13.73, 12.17], [5.03, 11.16, 12.17], [6.68, 14.4, 13.24], [7.6, 11.83, 13.23], [9.08, 15.28, 14.59], [5.23, 12.68, 14.63], [6.92, 10.77, 15.64], [7.41, 13.36, 15.63], [9.02, 11.61, 16.74], [5.3, 14.26, 16.74], [6.66, 11.69, 18.07], [7.65, 14.2, 18.05], [5.0, 13.44, 19.22], [9.26, 10.82, 19.16], [7.6, 12.76, 20.2], [6.68, 15.33, 20.19], [5.22, 11.91, 21.59], [9.06, 14.45, 21.56], [7.4, 11.21, 22.62], [6.87, 13.78, 22.62], [9.05, 13.1, 23.69], [5.22, 10.53, 23.69], [6.67, 12.24, 25.04], [7.6, 14.81, 25.04], [9.25, 11.56, 26.1], [5.02, 14.13, 26.1], [7.6, 13.45, 27.16], [6.68, 10.88, 27.16], [5.22, 12.59, 28.51], [9.05, 15.15, 28.51], [6.87, 14.47, 29.58], [7.41, 11.91, 29.58], [9.06, 13.8, 30.63], [5.22, 11.23, 30.63], [6.68, 12.93, 32.0], [7.6, 10.36, 32.0], [4.26, 1.82, 16.9], [4.69, 0.44, 16.92]], "top_of_the_easiest_route_A": [[3.55, 3.13, 1.0], [1.21, 0.56, 1.0], [3.59, 0.56, 33.78], [1.17, 3.13, 33.78], [3.55, 8.26, 1.0], [1.21, 5.69, 1.0], [3.59, 5.69, 33.78], [1.17, 8.26, 33.78], [8.31, 8.26, 1.0], [5.97, 5.69, 1.0], [8.35, 5.69, 33.78], [5.93, 8.26, 33.78], [8.31, 13.39, 1.0], [5.97, 10.82, 1.0], [8.35, 10.82, 33.78], [5.93, 13.39, 33.78], [0.5, 3.77, 0.65], [4.26, 1.21, 0.65], [2.63, 4.59, 1.75], [2.13, 2.02, 1.75], [4.51, 2.02, 33.03], [0.25, 4.59, 33.03], [2.88, 3.77, 34.13], [1.88, 1.21, 34.13], [0.5, 8.9, 0.65], [4.26, 6.34, 0.65], [2.63, 9.72, 1.75], [2.13, 7.15, 1.75], [4.51, 7.15, 33.03], [0.25, 9.72, 33.03], [2.88, 8.9, 34.13], [1.88, 6.34, 34.13], [5.26, 8.9, 0.65], [9.02, 6.34, 0.65], [7.39, 9.72, 1.75], [6.89, 7.15, 1.75], [9.27, 7.15, 33.03], [5.01, 9.72, 33.03], [7.64, 8.9, 34.13], [6.64, 6.34, 34.13], [5.26, 14.03, 0.65], [9.02, 11.47, 0.65], [7.39, 14.85, 1.75], [6.89, 12.28, 1.75], [9.27, 12.28, 33.03], [5.01, 14.85, 33.03], [7.64, 14.03, 34.13], [6.64, 11.47, 34.13], [1.18, 3.44, 2.45], [3.58, 0.88, 2.45], [1.19, 0.18, 4.5], [3.57, 2.75, 4.5], [1.19, 3.07, 5.92], [3.57, 0.51, 5.92], [1.19, 4.95, 7.98], [3.57, 2.38, 7.98], [3.57, 0.14, 9.39], [1.19, 2.7, 9.39], [3.58, 2.02, 11.45], [1.19, 4.58, 11.45], [3.57, 4.91, 12.87], [1.2, 2.32, 12.84], [3.6, 1.66, 14.92], [1.19, 4.17, 14.89], [1.23, 1.87, 16.36], [3.53, 4.54, 16.38], [1.17, 4.72, 18.52], [3.58, 2.01, 18.39], [1.18, 1.74, 19.84], [3.56, 4.27, 19.85], [1.18, 4.98, 21.93], [3.56, 2.41, 21.9], [1.19, 2.08, 23.33], [3.57, 4.64, 23.33], [3.57, 2.75, 25.39], [1.19, 0.19, 25.39], [1.19, 2.42, 26.81], [3.57, 4.99, 26.81], [3.57, 3.1, 28.87], [1.19, 0.54, 28.87], [3.57, 0.2, 30.28], [1.19, 2.77, 30.28], [3.57, 3.45, 32.33], [1.19, 0.88, 32.33], [1.18, 8.57, 2.45], [3.58, 6.01, 2.45], [1.19, 5.31, 4.5], [3.57, 7.88, 4.5], [1.19, 8.2, 5.92], [3.57, 5.64, 5.92], [1.19, 10.07, 7.98], [3.57, 7.51, 7.98], [3.57, 5.27, 9.39], [1.19, 7.83, 9.39], [3.57, 7.14, 11.45], [1.2, 9.7, 11.45], [3.57, 10.04, 12.87], [1.19, 7.47, 12.88], [3.57, 6.77, 14.93], [1.18, 9.35, 14.93], [1.27, 7.13, 16.42], [3.56, 9.68, 16.39], [1.18, 9.74, 18.4], [3.61, 7.16, 18.41], [1.19, 6.92, 19.9], [3.56, 9.41, 19.86], [1.19, 10.11, 21.91], [3.58, 7.54, 21.92], [1.19, 7.22, 23.34], [3.57, 9.78, 23.33], [3.57, 7.88, 25.39], [1.19, 5.32, 25.39], [1.19, 7.56, 26.81], [3.57, 10.12, 26.81], [3.57, 8.23, 28.87], [1.19, 5.66, 28.87], [3.57, 5.33, 30.28], [1.19, 7.9, 30.28], [3.56, 8.58, 32.33], [1.19, 6.01, 32.33], [5.94, 8.57, 2.45], [8.33, 6.01, 2.45], [5.95, 5.31, 4.5], [8.33, 7.88, 4.5], [5.95, 8.2, 5.92], [8.33, 5.64, 5.92], [5.95, 10.08, 7.98], [8.33, 7.51, 7.98], [8.33, 5.27, 9.39], [5.95, 7.84, 9.39], [8.32, 7.14, 11.45], [5.95, 9.71, 11.45], [8.33, 10.04, 12.88], [5.94, 7.47, 12.87], [8.34, 6.73, 14.9], [5.92, 9.35, 14.92], [5.95, 7.08, 16.37], [8.22, 9.5, 16.33], [5.93, 9.7, 18.4], [8.34, 7.16, 18.37], [5.96, 6.84, 19.86], [8.32, 9.42, 19.86], [5.95, 10.1, 21.91], [8.33, 7.54, 21.91], [5.95, 7.2, 23.33], [8.33, 9.77, 23.33], [8.33, 7.88, 25.39], [5.95, 5.32, 25.39], [5.95, 7.55, 26.81], [8.33, 10.12, 26.81], [8.33, 8.23, 28.87], [5.95, 5.66, 28.87], [8.33, 5.33, 30.28], [5.95, 7.9, 30.28], [8.32, 8.58, 32.33], [5.95, 6.01, 32.33], [5.94, 13.7, 2.45], [8.33, 11.14, 2.45], [5.95, 10.44, 4.5], [8.33, 13.01, 4.5], [5.95, 13.33, 5.92], [8.33, 10.77, 5.92], [5.95, 15.21, 7.98], [8.33, 12.64, 7.98], [8.33, 10.4, 9.39], [5.95, 12.96, 9.39], [8.33, 12.27, 11.46], [5.95, 14.84, 11.45], [8.33, 15.16, 12.86], [5.96, 12.6, 12.88], [8.35, 11.93, 14.95], [5.94, 14.47, 14.93], [5.98, 12.25, 16.41], [8.32, 14.81, 16.41], [5.92, 14.85, 18.39], [8.32, 12.35, 18.49], [5.94, 11.97, 19.85], [8.32, 14.58, 19.87], [5.94, 15.23, 21.91], [8.32, 12.68, 21.92], [5.94, 12.33, 23.33], [8.33, 14.91, 23.34], [8.33, 13.01, 25.39], [5.95, 10.45, 25.39], [5.95, 12.68, 26.81], [8.33, 15.25, 26.81], [8.33, 13.36, 28.87], [5.95, 10.79, 28.87], [8.33, 10.46, 30.28], [5.95, 13.03, 30.28], [8.32, 13.71, 32.33], [5.95, 11.14, 32.33], [0.46, 0.09, 2.79], [4.3, 2.66, 2.79], [2.84, 0.96, 4.15], [1.92, 3.52, 4.15], [0.27, 1.63, 5.2], [4.49, 4.19, 5.2], [1.92, 4.87, 6.28], [2.84, 2.3, 6.28], [4.3, 0.59, 7.62], [0.46, 3.15, 7.62], [2.11, 1.26, 8.68], [2.65, 3.82, 8.68], [0.46, 4.5, 9.75], [4.3, 1.94, 9.75], [2.85, 0.22, 11.09], [1.92, 2.78, 11.09], [4.49, 3.46, 12.17], [0.27, 0.88, 12.14], [1.92, 4.12, 13.21], [2.86, 1.56, 13.21], [4.3, 5.0, 14.58], [0.47, 2.35, 14.51], [2.17, 0.5, 15.61], [2.65, 3.06, 15.61], [4.27, 1.34, 16.74], [0.16, 5.13, 17.01], [1.88, 1.36, 18.04], [2.82, 3.98, 18.04], [0.26, 3.19, 19.12], [4.51, 0.57, 19.16], [2.83, 2.5, 20.18], [1.93, 5.09, 20.22], [0.46, 1.64, 21.55], [4.3, 4.19, 21.56], [2.65, 0.96, 22.62], [2.11, 3.53, 22.62], [4.3, 2.84, 23.69], [0.46, 0.29, 23.69], [1.92, 1.99, 25.03], [2.84, 4.55, 25.03], [4.49, 1.31, 26.1], [0.27, 3.87, 26.1], [2.84, 3.19, 27.16], [1.92, 0.63, 27.16], [0.46, 2.33, 28.51], [4.3, 4.9, 28.51], [2.11, 4.22, 29.58], [2.65, 1.65, 29.58], [4.3, 3.54, 30.63], [0.46, 0.98, 30.63], [1.92, 2.67, 32.0], [2.84, 0.1, 32.0], [0.46, 5.22, 2.79], [4.3, 7.79, 2.79], [2.84, 6.09, 4.15], [1.92, 8.65, 4.15], [0.27, 6.76, 5.2], [4.49, 9.32, 5.2], [1.92, 10.0, 6.28], [2.84, 7.43, 6.28], [4.3, 5.72, 7.62], [0.46, 8.28, 7.62], [2.11, 6.39, 8.68], [2.65, 8.96, 8.68], [0.46, 9.63, 9.75], [4.3, 7.06, 9.75], [2.84, 5.35, 11.09], [1.92, 7.91, 11.1], [4.49, 8.59, 12.17], [0.27, 6.02, 12.17], [1.92, 9.26, 13.23], [2.84, 6.7, 13.22], [4.31, 10.14, 14.58], [0.47, 7.56, 14.6], [2.14, 5.63, 15.63], [2.64, 8.21, 15.64], [4.25, 6.47, 16.74], [0.54, 9.14, 16.74], [1.9, 6.57, 18.11], [2.9, 9.08, 18.06], [0.25, 8.33, 19.2], [4.51, 5.7, 19.16], [2.85, 7.65, 20.22], [1.92, 10.21, 20.19], [0.47, 6.79, 21.6], [4.3, 9.33, 21.56], [2.65, 6.09, 22.63], [2.11, 8.66, 22.63], [4.3, 7.97, 23.69], [0.46, 5.41, 23.69], [1.92, 7.12, 25.04], [2.84, 9.68, 25.04], [4.49, 6.44, 26.1], [0.27, 9.0, 26.1], [2.84, 8.32, 27.16], [1.92, 5.76, 27.16], [0.46, 7.46, 28.51], [4.3, 10.03, 28.51], [2.11, 9.35, 29.58], [2.65, 6.78, 29.58], [4.3, 8.67, 30.63], [0.46, 6.1, 30.63], [1.92, 7.8, 32.0], [2.84, 5.23, 32.0], [5.22, 5.22, 2.79], [9.06, 7.79, 2.79], [7.6, 6.09, 4.15], [6.68, 8.65, 4.15], [5.03, 6.76, 5.2], [9.25, 9.32, 5.2], [6.68, 10.0, 6.28], [7.6, 7.43, 6.28], [9.06, 5.72, 7.62], [5.22, 8.28, 7.62], [6.87, 6.39, 8.68], [7.41, 8.96, 8.69], [5.22, 9.63, 9.75], [9.06, 7.06, 9.75], [7.6, 5.34, 11.09], [6.68, 7.92, 11.1], [9.25, 8.59, 12.16], [5.03, 6.03, 12.16], [6.68, 9.26, 13.23], [7.59, 6.69, 13.21], [9.06, 10.12, 14.59], [5.2, 7.57, 14.58], [6.88, 5.63, 15.62], [7.34, 8.14, 15.59], [8.99, 6.4, 16.71], [5.26, 9.04, 16.73], [6.63, 6.49, 18.04], [7.61, 9.01, 18.04], [5.01, 8.26, 19.16], [9.27, 5.74, 19.16], [7.61, 7.63, 20.19], [6.67, 10.18, 20.19], [5.22, 6.76, 21.56], [9.06, 9.33, 21.56], [7.41, 6.09, 22.62], [6.87, 8.65, 22.62], [9.06, 7.97, 23.69], [5.22, 5.41, 23.69], [6.68, 7.12, 25.03], [7.6, 9.68, 25.03], [9.25, 6.44, 26.1], [5.03, 9.0, 26.1], [7.6, 8.32, 27.16], [6.68, 5.76, 27.16], [5.22, 7.46, 28.51], [9.06, 10.03, 28.51], [6.87, 9.35, 29.58], [7.41, 6.78, 29.58], [9.06, 8.67, 30.63], [5.22, 6.1, 30.63], [6.68, 7.8, 32.0], [7.6, 5.23, 32.0], [5.22, 10.35, 2.79], [9.06, 12.92, 2.79], [7.6, 11.22, 4.15], [6.68, 13.78, 4.15], [5.03, 11.89, 5.2], [9.25, 14.45, 5.2], [6.68, 15.13, 6.28], [7.6, 12.56, 6.28], [9.06, 10.85, 7.62], [5.22, 13.41, 7.62], [6.87, 11.52, 8.69], [7.41, 14.08, 8.68], [5.22, 14.76, 9.75], [9.06, 12.19, 9.75], [7.6, 10.48, 11.1], [6.68, 13.04, 11.1], [9.25, 13.71, 12.16], [5.04, 11.16, 12.16], [6.68, 14.39, 13.22], [7.61, 11.83, 13.24], [9.05, 15.23, 14.57], [5.24, 12.69, 14.59], [6.94, 10.76, 15.68], [7.37, 13.35, 15.64], [9.04, 12.0, 16.84], [5.24, 14.16, 16.74], [6.64, 11.63, 18.07], [7.63, 14.21, 18.07], [4.99, 13.39, 19.14], [9.24, 10.92, 19.3], [7.57, 12.79, 20.22], [6.67, 15.33, 20.2], [5.21, 11.89, 21.56], [9.05, 14.47, 21.57], [7.41, 11.22, 22.61], [6.87, 13.78, 22.63], [9.05, 13.11, 23.7], [5.22, 10.54, 23.69], [6.68, 12.24, 25.03], [7.6, 14.81, 25.04], [9.25, 11.57, 26.1], [5.03, 14.13, 26.1], [7.6, 13.45, 27.16], [6.68, 10.89, 27.16], [5.22, 12.59, 28.51], [9.06, 15.16, 28.51], [6.87, 14.48, 29.58], [7.41, 11.91, 29.58], [9.06, 13.8, 30.63], [5.22, 11.23, 30.63], [6.68, 12.93, 32.0], [7.6, 10.36, 32.0], [0.4, 3.52, 16.51]]}, "run_times": ["search for forms and paths on the learned potential PET-MAD (401 atoms): 12,550 s on 32 vCPUs (Intel Xeon).", "r²SCAN relaxations of forms, paths and saddles in the DFT code, 27 runs (401 atoms): 111 to 3,273 s each on 16 vCPUs (AMD EPYC, AMD EPYC 9755, Intel Xeon, Intel Xeon 6975P-C).", "search for forms and paths on the learned potential PET-MAD, 14 runs (271 to 401 atoms): 2 to 16,217 s each on 8 vCPUs (AMD EPYC, Intel Xeon).", "r²SCAN single point, with a search for lower electronic states, in the DFT code, 13 runs (401 atoms): 19 to 36 s each on one H100.", "HSE06 stresses of the perfect crystal, for its lattice, in the DFT code (10 atoms): 20 s on 16 vCPUs (AMD EPYC).", "HSE06 single point, with a search for lower electronic states, in the DFT code, 4 runs (401 atoms): 57 to 72 s each on one H100.", "r²SCAN electronic permittivity of the perfect crystal (10 atoms): 19 s on 16 vCPUs (AMD EPYC).", "DD-PBE0 stresses of the perfect crystal, for its lattice, in the DFT code (10 atoms): 20 s on 16 vCPUs (AMD EPYC).", "DD-PBE0 single point, with a search for lower electronic states, in the DFT code, 4 runs (401 atoms): 85 to 129 s each on one H100.", "PBEsol stresses of the perfect crystal, for its lattice, in the DFT code (10 atoms): 5 s on 16 vCPUs (AMD EPYC).", "PBEsol single point, with a search for lower electronic states, in the DFT code, 4 runs (401 atoms): 16 to 24 s each on one H100.", "r²SCAN single point, with a search for lower electronic states, in the DFT code (400 atoms): 360 s on 16 vCPUs (AMD EPYC).", "HSE06 single point, with a search for lower electronic states, in the DFT code, 5 runs (270 to 400 atoms): 27 to 50 s each on one H200.", "DD-PBE0 single point, with a search for lower electronic states, in the DFT code, 5 runs (270 to 400 atoms): 33 to 86 s each on one H200.", "PBEsol single point, with a search for lower electronic states, in the DFT code (400 atoms): 411 s on 16 vCPUs (AMD EPYC).", "r²SCAN band edges of the perfect crystal (10 atoms): 4 s on 16 vCPUs (AMD EPYC).", "HSE06 band edges of the perfect crystal (10 atoms): 11 s on 16 vCPUs (AMD EPYC).", "DD-PBE0 band edges of the perfect crystal (10 atoms): 11 s on 16 vCPUs (AMD EPYC).", "PBEsol band edges of the perfect crystal (10 atoms): 4 s on 16 vCPUs (AMD EPYC).", "r²SCAN relaxations of forms, paths and saddles in the DFT code, 7 runs (271 atoms): 232 to 895 s each on 8 vCPUs (AMD EPYC).", "r²SCAN single point, with a search for lower electronic states, in the DFT code, 8 runs (270 to 271 atoms): 257 to 649 s each on 8 vCPUs (AMD EPYC).", "PBEsol single point, with a search for lower electronic states, in the DFT code, 4 runs (270 to 271 atoms): 216 to 284 s each on 8 vCPUs (AMD EPYC)."]}